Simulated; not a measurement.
{"material": "amorphous Al₄₇Si₄₀Sr₁₃ oxynitride with 18% N", "family": "silicate, aluminate and oxynitride glasses", "design": {"Al": 47, "Mg": 0, "Sr": 13, "La": 0, "Y": 0, "Sc": 0, "Ta": 0, "Ti": 0, "nitrogen": 18}, "nominal_atomic_percent": {"Al": 18.8, "Si": 16.0, "Sr": 5.2, "O": 49.2, "N": 10.8}, "method": "One small cell of this glass, which a learned potential quenched from the melt. r²SCAN in the DFT code relaxed the atoms without spin, in a cell whose volume the potential had set, and HSE06 was run on the result. A gap lies between a cell's highest filled and lowest empty levels at Γ, so tail and defect states count. The formation energy is from the elements' crystals and O₂ and N₂ molecules, with no correction. The quench is many orders of magnitude faster than any real melt's, and the glass has no hydrogen or pores, so a deposited film may be denser or lighter. This composition may crystallise, unmix or lose nitrogen when it is really melted.", "check_against_measurements": "None of these values has been checked against measurements.", "atoms_in_the_cell": {"Al": 15, "N": 9, "O": 39, "Si": 13, "Sr": 4}, "shows_crystalline_order": false, "formation_energy_ev_per_atom": -2.685, "r2scan_gap_ev": 2.972, "hse06_gap_ev": 3.852, "relaxation": {"converged": true, "steps": 10, "energy_change_ev": -0.146, "largest_force_left_ev_per_angstrom": 0.04}, "structure_from_the_learned_potential": {"cubic_cell_side_angstrom": 10.137, "positions_angstrom": {"Al": [[3.491, 6.758, 7.875], [6.413, 5.737, 0.896], [6.791, 2.857, 5.865], [6.485, 1.703, 2.645], [6.033, 4.816, 8.282], [4.693, 8.599, 3.447], [6.503, 8.817, 1.695], [1.301, 4.211, 1.678], [4.09, 9.589, 0.141], [2.668, 6.7, 4.942], [1.066, 1.409, 3.001], [9.626, 1.595, 8.633], [8.787, 0.884, 1.231], [8.781, 3.832, 9.819], [3.022, 0.541, 5.089]], "N": [[3.724, 7.112, 3.483], [9.696, 4.498, 1.117], [1.388, 5.386, 4.668], [3.519, 4.45, 3.587], [4.644, 2.11, 2.372], [2.686, 3.489, 0.589], [4.613, 9.756, 4.862], [3.27, 2.445, 5.015], [4.628, 5.508, 1.128]], "O": [[1.62, 8.06, 5.348], [5.444, 6.557, 8.379], [7.151, 0.296, 1.477], [8.823, 2.077, 10.101], [2.25, 0.11, 6.681], [4.652, 3.97, 8.938], [1.972, 1.177, 1.435], [5.147, 8.997, 9.03], [2.385, 9.122, 0.135], [9.389, 5.158, 6.307], [9.575, 1.014, 2.741], [1.682, 0.233, 4.033], [7.338, 9.308, 5.985], [7.673, 8.108, 8.239], [1.033, 3.165, 5.984], [9.915, 8.912, 6.889], [7.683, 2.883, 2.127], [5.919, 1.431, 6.458], [8.457, 0.534, 8.011], [7.366, 5.463, 2.285], [2.834, 5.779, 9.171], [2.097, 7.896, 7.941], [4.002, 1.179, 10.011], [5.969, 3.315, 4.323], [1.272, 3.141, 3.171], [1.137, 1.115, 9.016], [8.531, 2.604, 5.983], [9.988, 9.761, 0.575], [9.058, 6.947, 4.416], [6.52, 4.355, 6.736], [9.076, 4.443, 3.868], [9.648, 3.381, 8.211], [7.241, 4.801, 9.638], [6.454, 8.15, 3.279], [3.746, 6.307, 6.272], [6.943, 0.842, 4.104], [4.753, 9.167, 1.688], [2.04, 5.82, 1.762], [6.717, 7.509, 0.418]], "Si": [[6.26, 7.858, 8.982], [1.325, 0.202, 0.211], [3.692, 4.705, 10.07], [4.406, 3.047, 3.839], [6.117, 0.217, 5.366], [2.059, 3.777, 4.592], [9.674, 3.577, 6.535], [8.502, 4.281, 2.364], [1.47, 8.812, 6.748], [3.548, 5.781, 2.494], [9.859, 5.62, 4.766], [8.343, 9.269, 7.293], [3.483, 2.091, 1.121]], "Sr": [[3.207, 2.213, 7.738], [0.939, 7.095, 10.125], [6.637, 6.073, 4.632], [9.416, 9.233, 4.277]]}}, "structure_relaxed_by_dft": {"cubic_cell_side_angstrom": 10.137, "positions_angstrom": {"Al": [[3.469, 6.756, 7.856], [6.423, 5.733, 0.903], [6.793, 2.823, 5.849], [6.474, 1.771, 2.758], [6.048, 4.798, 8.246], [4.68, 8.604, 3.441], [6.483, 8.847, 1.692], [1.326, 4.209, 1.668], [4.072, 9.599, 0.123], [2.671, 6.701, 4.942], [1.086, 1.418, 3.015], [9.607, 1.592, 8.638], [8.748, 0.974, 1.289], [8.792, 3.84, 9.811], [3.027, 0.537, 5.104]], "N": [[3.731, 7.114, 3.49], [9.707, 4.502, 1.111], [1.396, 5.388, 4.691], [3.544, 4.455, 3.586], [4.627, 2.091, 2.377], [2.705, 3.495, 0.571], [4.612, 9.737, 4.871], [3.278, 2.447, 5.026], [4.639, 5.52, 1.125]], "O": [[1.612, 8.058, 5.352], [5.484, 6.535, 8.364], [7.149, 0.305, 1.497], [8.804, 2.098, 10.092], [2.244, 0.101, 6.694], [4.665, 3.98, 8.922], [1.978, 1.191, 1.435], [5.1, 8.941, 9.014], [2.357, 9.153, 0.123], [9.373, 5.155, 6.297], [9.599, 1.027, 2.769], [1.703, 0.234, 4.031], [7.324, 9.28, 6.017], [7.679, 8.129, 8.277], [1.022, 3.152, 5.993], [9.904, 8.907, 6.908], [7.75, 2.836, 2.135], [5.92, 1.415, 6.45], [8.44, 0.542, 8.0], [7.359, 5.411, 2.294], [2.842, 5.781, 9.172], [2.069, 7.878, 7.941], [4.0, 1.186, 9.985], [6.001, 3.179, 4.246], [1.307, 3.152, 3.165], [1.127, 1.148, 9.014], [8.528, 2.598, 5.962], [9.961, 9.82, 0.573], [9.064, 6.961, 4.42], [6.488, 4.331, 6.687], [9.117, 4.434, 3.867], [9.626, 3.374, 8.193], [7.25, 4.806, 9.62], [6.44, 8.132, 3.25], [3.774, 6.322, 6.261], [6.982, 0.765, 4.115], [4.736, 9.169, 1.668], [2.046, 5.824, 1.764], [6.72, 7.514, 0.429]], "Si": [[6.254, 7.841, 8.99], [1.301, 0.236, 0.213], [3.72, 4.709, 10.064], [4.39, 3.037, 3.829], [6.112, 0.196, 5.372], [2.085, 3.787, 4.598], [9.669, 3.577, 6.51], [8.527, 4.265, 2.378], [1.462, 8.806, 6.747], [3.563, 5.788, 2.499], [9.866, 5.638, 4.773], [8.339, 9.272, 7.302], [3.493, 2.084, 1.111]], "Sr": [[3.15, 2.246, 7.733], [0.974, 7.109, 0.014], [6.57, 6.105, 4.643], [9.4, 9.271, 4.289]]}}, "run_times": ["a learned potential's quench at 7 K/ps in LAMMPS, 4 melts to a run, 4 runs (398 to 400 atoms): 3,796 to 3,887 s each on 4 vCPUs (AMD EPYC).", "a learned potential's quench of 6 small cells in LAMMPS (80 atoms): 242 s on 4 vCPUs (AMD EPYC).", "r²SCAN relaxation, 6 runs (78 to 82 atoms): 21 to 42 s each on 16 vCPUs (AMD EPYC, Intel Xeon).", "r²SCAN single point, 6 runs (78 to 82 atoms): 5 to 13 s each on 16 vCPUs (AMD EPYC, Intel Xeon).", "HSE06 single point, 6 runs (78 to 82 atoms): 12 to 54 s each on 16 vCPUs (AMD EPYC, Intel Xeon)."]}